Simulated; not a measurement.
{"formula": "HfCrSi", "space_group": "P4/nmm", "property": "magnetic ground state among collinear orders", "method": {"name": "r²SCAN", "program": "dft", "known_error": "On metals of V to Ni other than oxides and halides in our tests, it told rightly whether a magnet has a net moment or is an antiferromagnet in 82 of 96, made strong magnets' net moments 14% too large on average, and gave moments to 13 of 22 that have no magnetic order. Its competing phases and elements may have used any of our builds. Put on one zero, their energies agreed within 0.13 meV per atom in nine of ten, but about one magnetic run in fifty ended in another state."}, "notes": ["The moments are spins alone, and a site's is that within a sphere whose radius is about 0.4 of its atom's shortest bond.", "The values with spin–orbit coupling rest on a further run, with no atom moved and the spins started along c. All the others leave it out.", "Plain r²SCAN's moments in the antiferromagnetic metals that we tested were about right where the measured ones are large, but 1 to 2 μB too high where those are about 2 μB or less. Plain r²SCAN also gives moments, small or large, to many metals that have no magnetic order.", "r²SCAN's large moments on Cr made several metals' volumes over 5% too large in our tests."], "caution": "Some of these results are doubtful; see the notes after them.", "values": {"magnetic_order": "antiferromagnetic", "kind_of_order_is_decided_in_this_method": true, "net_moment_μB_per_formula_unit": 0.0, "site_moments_μB": {"Cr": [2.75, -2.75]}, "with_spin_orbit": {"sizes_of_spin_moments_μB": {"Cr": 2.76}}, "without_it_on_the_same_k_points": {"sizes_of_spin_moments_μB": {"Cr": 2.76}}, "list_of_orders": [{"order": "the ground state's order (spins opposed in all of the Cr–Cr pairs at 2.62 Å, none at 3.71 Å and all at 6.99 Å)", "energy_meV_per_magnetic_atom": -506}, {"order": "spins opposed in all of the Cr–Cr pairs at 2.62 Å, none at 3.71 Å and none at 6.99 Å", "energy_meV_per_magnetic_atom": -443}, {"order": "spins opposed in half of the Cr–Cr pairs at 2.62 Å, all at 3.71 Å and all at 6.99 Å", "energy_meV_per_magnetic_atom": -178}, {"order": "spins opposed in half of the Cr–Cr pairs at 2.62 Å, half at 3.71 Å and all at 6.99 Å", "energy_meV_per_magnetic_atom": -153}, {"order": "parallel spins", "energy_meV_per_magnetic_atom": 0}]}, "structure": {"origin_choice": 2, "cell": {"a": 3.709, "c": 6.986}, "sites": [["Hf", "2c", 0.25, 0.25, 0.3554], ["Cr", "2a", 0.75, 0.25, 0], ["Si", "2c", 0.25, 0.25, 0.7501]], "relaxed_in": "r²SCAN", "starting_structure": "a guess, made by putting other elements into another crystal's structure, and relaxing or resizing it with learned potentials"}, "ground_state": {"method": "r²SCAN", "program": "dft", "energy_above_hull_meV_per_atom": 0}, "notes_on_the_results": {"notes": ["By their coarse meshes of k-points, the list's energies can be several meV off.", "Spins are opposed in all of the Cr–Cr pairs at 2.62 Å and in none at 3.71 Å.", "This is the lowest state found from 22 collinear starts. The list's distances and energies, per Cr, are from rougher runs with fewer k-points, on one structure close to the final one. With the two compared states relaxed and with the full k-points, this state lies 416 meV per Cr below parallel spins. The list leaves out further states, from −50 up."]}}